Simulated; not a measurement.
{"formula": "Ba4AgCuO6", "space_group": "Cmcm", "property": "Raman spectrum", "method": {"name": "harmonic modes at Γ, from force constants, Born charges and Raman tensors by perturbation theory in r²SCAN, with Placzek's formula for a powder's areas at 532 nm and 300 K, off resonance", "program": "The DFT code, with our own scripts for the modes, their symmetries and their areas", "known_error": "In our tests on 40 insulators, half of 110 measured Raman lines were met within 1.4%, and nine in ten within 7%; the line of largest area was the one that is measured strongest in 8 of 10 crystals (whose spectra we took from memory), and no efficiency was set against a measured one."}, "notes": ["Strongest means of largest area. Widths aren't calculated, and a narrow line may stand taller.", "Only a few kinds of bond are examined in naming a mode's motion, so it may also stretch others.", "The remaining notes are on the crystal's structure and ground state.", "The gap in r²SCAN is typically 20 to 30% too narrow, by our tests."], "caution": "Some of these results are doubtful; see the notes after them.", "values": {"lines_allowed_by_symmetry": 33, "strongest_line_cm-1": 532, "strongest_line_percent_of_area": 45, "strongest_line_efficiency_1e-9_per_cm_per_sr": 10000, "total_efficiency_1e-9_per_cm_per_sr": 23000, "lines": [{"frequency_cm-1": 61, "symmetry": "Ag", "area_percent_of_strongest": 8, "kinetic_energy_and_motion": "Ba 62%, Ag 33%"}, {"frequency_cm-1": 65, "symmetry": "B1g", "area_percent_of_strongest": "<1", "kinetic_energy_and_motion": "Ba 68%, Ag 25%"}, {"frequency_cm-1": 80, "symmetry": "B1g", "area_percent_of_strongest": "<1", "kinetic_energy_and_motion": "Ba 97%"}, {"frequency_cm-1": 83, "symmetry": "B2g", "area_percent_of_strongest": "<1", "kinetic_energy_and_motion": "Ba 99%"}, {"frequency_cm-1": 90, "symmetry": "B1g", "area_percent_of_strongest": 1, "kinetic_energy_and_motion": "Ba 97%"}, {"frequency_cm-1": 93, "symmetry": "B3g", "area_percent_of_strongest": 4, "kinetic_energy_and_motion": "Ag 83%"}, {"frequency_cm-1": 94, "symmetry": "B2g", "area_percent_of_strongest": "<1", "kinetic_energy_and_motion": "Ba 99%"}, {"frequency_cm-1": 111, "symmetry": "B3g", "area_percent_of_strongest": "<1", "kinetic_energy_and_motion": "Ba 96%"}, {"frequency_cm-1": 114, "symmetry": "B2g", "area_percent_of_strongest": "<1", "kinetic_energy_and_motion": "Ba 98%"}, {"frequency_cm-1": 117, "symmetry": "Ag", "area_percent_of_strongest": 2, "kinetic_energy_and_motion": "Ba 90%"}, {"frequency_cm-1": 122, "symmetry": "B1g", "area_percent_of_strongest": "<1", "kinetic_energy_and_motion": "Ba 96%"}, {"frequency_cm-1": 126, "symmetry": "Ag", "area_percent_of_strongest": 7, "kinetic_energy_and_motion": "Ag 52%, Ba 45%"}, {"frequency_cm-1": 137, "symmetry": "B3g", "area_percent_of_strongest": "<1", "kinetic_energy_and_motion": "Ba 82%"}, {"frequency_cm-1": 143, "symmetry": "B2g", "area_percent_of_strongest": "<1", "kinetic_energy_and_motion": "O 98%"}, {"frequency_cm-1": 150, "symmetry": "B1g", "area_percent_of_strongest": "<1", "kinetic_energy_and_motion": "Ag 50%, Ba 33%, O 17%"}, {"frequency_cm-1": 154, "symmetry": "Ag", "area_percent_of_strongest": 1, "kinetic_energy_and_motion": "Ba 99%"}, {"frequency_cm-1": 185, "symmetry": "B1g", "area_percent_of_strongest": "<1", "kinetic_energy_and_motion": "O 91%"}, {"frequency_cm-1": 200, "symmetry": "B2g", "area_percent_of_strongest": "<1", "kinetic_energy_and_motion": "O 99%; turns CuO₄ groups"}, {"frequency_cm-1": 214, "symmetry": "B2g", "area_percent_of_strongest": "<1", "kinetic_energy_and_motion": "O 98%; turns CuO₄ groups"}, {"frequency_cm-1": 221, "symmetry": "B1g", "area_percent_of_strongest": "<1", "kinetic_energy_and_motion": "O 95%; turns CuO₄ groups"}, {"frequency_cm-1": 223, "symmetry": "Ag", "area_percent_of_strongest": "<1", "kinetic_energy_and_motion": "O 93%"}, {"frequency_cm-1": 232, "symmetry": "B3g", "area_percent_of_strongest": "<1", "kinetic_energy_and_motion": "O 96%; turns CuO₄ groups"}, {"frequency_cm-1": 235, "symmetry": "B1g", "area_percent_of_strongest": "<1", "kinetic_energy_and_motion": "O 99%; turns CuO₄ groups"}, {"frequency_cm-1": 282, "symmetry": "Ag", "area_percent_of_strongest": 3, "kinetic_energy_and_motion": "O 98%; turns CuO₄ groups"}, {"frequency_cm-1": 322, "symmetry": "B3g", "area_percent_of_strongest": 8, "kinetic_energy_and_motion": "O 93%"}, {"frequency_cm-1": 387, "symmetry": "B2g", "area_percent_of_strongest": 1, "kinetic_energy_and_motion": "O 100%; bends CuO₄ groups"}, {"frequency_cm-1": 405, "symmetry": "B1g", "area_percent_of_strongest": "<1", "kinetic_energy_and_motion": "O 98%; bends CuO₄ groups"}, {"frequency_cm-1": 427, "symmetry": "Ag", "area_percent_of_strongest": 2, "kinetic_energy_and_motion": "O 100%"}, {"frequency_cm-1": 441, "symmetry": "B3g", "area_percent_of_strongest": 3, "kinetic_energy_and_motion": "O 100%; stretches Cu–O antisymmetrically"}, {"frequency_cm-1": 461, "symmetry": "Ag", "area_percent_of_strongest": 12, "kinetic_energy_and_motion": "O 100%; stretches Ag–O"}, {"frequency_cm-1": 473, "symmetry": "B1g", "area_percent_of_strongest": "<1", "kinetic_energy_and_motion": "O 87%; stretches Ag–O"}, {"frequency_cm-1": 530, "symmetry": "B3g", "area_percent_of_strongest": 65, "kinetic_energy_and_motion": "O 100%; stretches Cu–O symmetrically"}, {"frequency_cm-1": 532, "symmetry": "Ag", "area_percent_of_strongest": 100, "kinetic_energy_and_motion": "O 100%; stretches Cu–O symmetrically"}], "optical_modes_by_where_symmetry_allows_them": {"Raman": "9Ag + 10B1g + 7B2g + 7B3g", "infrared": "10B1u + 12B2u + 8B3u", "neither Raman nor infrared": "6Au"}, "mean_electronic_permittivity": 5.39}, "structure": {"cell": {"a": 13.126, "b": 5.708, "c": 11.317}, "sites": [["Ag", "4c", 0, 0.4267, 0.25], ["Ba", "8e", 0.3529, 0, 0], ["Ba", "8g", 0.1434, 0.9415, 0.25], ["Cu", "4a", 0, 0, 0], ["O", "8e", 0.1445, 0, 0], ["O", "8f", 0, 0.2509, 0.6015], ["O", "8g", 0.1599, 0.4194, 0.25]], "relaxed_in": "r²SCAN", "starting_structure": "a guess, made by putting other elements into another crystal's structure, and relaxing or resizing it with learned potentials"}, "ground_state": {"method": "r²SCAN", "program": "dft", "energy_above_hull_meV_per_atom": 0, "magnetic_order": "none"}, "notes_on_the_results": {"notes": ["In the vibration at 532 cm⁻¹, with the largest move of an atom taken as 0.1 Å, the first-order changes of length include +0.05 to +0.10 Å for Cu–O (1.84 to 1.90 Å long, and changing most at 1.84), −0.10 to −0.01 Å for Ag–O (2.10 to 2.49 Å long, and changing most at 2.49) and −0.05 to +0.01 Å for Ba–O (2.59 to 2.99 Å long, and changing most at 2.74).", "For the three strongest lines, the sites with at least 15% of the kinetic energy are: O2 (80%) and O1 (20%) in the Ag line at 532 cm⁻¹; O2 (76%) and O1 (23%) in the B3g line at 530 cm⁻¹; O3 (55%) and O1 (38%) in the Ag line at 461 cm⁻¹. An element's sites are numbered in the structure's order.", "With a least direct gap of only 1.53 eV in r²SCAN, the Raman strengths are rough, and in our test a gap of 1.2 eV gave ZnO the wrong strongest line. They grow fast as a gap narrows, so any error in the gap shows in them, and a laser of 2.33 eV that is near the real gap, or above it, gives other strengths, by resonance.", "A separate calculation of its harmonic spectrum, by frozen waves, found no imaginary mode at its own wavevectors."]}, "run_times": {"this_property": ["r²SCAN DFPT Γ-point phonons, permittivity and Born charges with their ground state (24 atoms, 40 k-points, further k-points of its own for the field's response): 2.7 min on 16 vCPUs (Intel Xeon).", "r²SCAN DFPT Raman tensors and χ⁽²⁾ with their ground state (24 atoms, 32 k-points, further k-points of its own for the field's response): 11 min on 16 vCPUs (Intel Xeon).", "Together these used 3.7 vCPU-hours."]}}